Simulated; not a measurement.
{"formula": "YPt3Al5", "space_group": "Pnma", "property": "plasma frequency and Fermi velocity", "method": {"name": "r²SCAN", "program": "The DFT code and BoltzTraP2 26.3.1", "known_error": "In our tests on 28 metals, its plasma frequencies missed the measured ones by 13% in the median and were mostly too high, most of all in the magnets Fe and FeSn, at 1.7 and 2.6 times the measured."}, "notes": ["BoltzTraP2 interpolated the bands from 450 irreducible k-points. The sums over the Fermi surface are at 300 K, without spin–orbit coupling. The plasma frequency is Drude's, unscreened. All electrons are taken to have one mean free path λ, which isn't calculated. Correlations that make electrons heavier are left out."], "structure": {"cell": {"a": 20.468, "b": 4.086, "c": 7.317}, "sites": [["Y", "4c", 0.1394, 0.25, 0.1171], ["Pt", "4c", 0.2407, 0.25, 0.6267], ["Pt", "4c", 0.4147, 0.25, 0.9192], ["Pt", "4c", 0.4262, 0.25, 0.3402], ["Al", "4c", 0.0164, 0.25, 0.3847], ["Al", "4c", 0.1184, 0.25, 0.6468], ["Al", "4c", 0.2911, 0.25, 0.9356], ["Al", "4c", 0.2992, 0.25, 0.3201], ["Al", "4c", 0.4921, 0.25, 0.6308]], "relaxed_in": "r²SCAN", "starting_structure": "a guess, made by putting other elements into another crystal's structure, and relaxing or resizing it with learned potentials"}, "values": {"plasma_frequency_eV": 4.01, "rms_fermi_velocity_1e5_m_per_s": 5.82, "resistivity_times_mean_free_path_1e-16_ohm_m2": 18.7, "lowest_plasma_frequency_eV": 2.71, "highest_plasma_frequency_eV": 5.64, "resistivity_times_mean_free_path_along_best_axis_1e-16_ohm_m2": 10.1, "resistivity_times_mean_free_path_along_worst_axis_1e-16_ohm_m2": 37.3}, "ground_state": {"method": "r²SCAN", "program": "dft", "energy_above_hull_meV_per_atom": 0, "magnetic_order": "none"}, "notes_on_the_results": {"notes": ["The plasma frequency is 5.64 eV along b, 3.00 along c and 2.71 along a, with a root mean square of 4.01. On their own k-mesh, these sums have 0.31 states per eV and atom at the Fermi level.", "The resistivity times λ is 10.1 × 10⁻¹⁶ Ω m² along b, 29.2 along c and 37.3 along a, with a harmonic mean of 18.7."]}, "run_times": {"this_property": ["r²SCAN single point with band energies, 7 runs (36 atoms, 80 k-points): from 30 s (bands at 36 k-points) to 2.8 min (bands at 320 k-points) on 16 vCPUs, summing to 11 min.", "BoltzTraP2, band interpolation and Boltzmann transport, 4 runs (36 atoms, 18 bands): from 4 s (36 irreducible k-points) to 6 s (450 irreducible k-points) on 4 vCPUs (AMD EPYC), summing to 19 s.", "Together these used 2.8 vCPU-hours."]}}